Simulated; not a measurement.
{"reaction": "Al(C2H5)3 + Si2H6 → AlH(C2H5)2 + CH3CH2SiH2SiH3", "what": "Exchange of ligands in the gas: C2H5 on Al changes places with H on the Si of Si2H6.", "about": "One reaction of two uncharged molecules in the gas. The first is a precursor for atomic layer or chemical vapour deposition, a fragment of one or the product of its earlier exchanges, and the other a co-reactant, etchant, by-product or radical that it may meet. Such reactions run where doses overlap, and are only analogues of those on a surface. The reaction was listed by rule, so the same pair may react faster in another way, and its molecules may never have been made. Each is taken as a monomer, though some, such as BH3 and many of Al's, dimerise. Formulas show which atoms are joined, and no multiple bonds.", "method": {"program": "PySCF 2.15.1, in Gaussian basis sets with density fitting. Elements beyond Kr have scalar-relativistic core potentials, and lighter ones no relativity.", "search": "The learned potential OrbMol-v2 searched each molecule's shapes, conformers and spins. It sought the path from random guesses with the bonds half made, and by drawing the free molecules together, and followed each saddle down on both sides. Isomers of one complex are taken to interconvert freely.", "structures": "The lowest few forms of each molecule and the lowest path's saddles were relaxed in ωB97X-D3(BJ), in def2-TZVP with def2-SVP on C and H. So were that path's intermediates, and the reactants' complex and the deepest one where the potential binds them by over 34 kJ/mol, in one whole spin. That functional also gave the harmonic vibrations (by finite differences), the dipoles, the Mayer bond orders and the Hirshfeld charges, whose free atoms are spherical, spin-restricted Hartree–Fock ones.", "energies": "Single points on those structures in def2-TZVPD, with no counterpoise correction. ωB97M-V is the main method, and each molecule has the spin that is lowest in it. Open shells are unrestricted, and so is a singlet saddle, pair's complex or molecule with a partly filled d shell, where ωB97X-D3(BJ) finds that lower. Those states were tested for stability only in that functional, from which the others start. The d⁰ molecules of Cr, Ru and Os were tested too, unless a doubt says otherwise, but are taken as open shells only where all four functionals prefer that by 8 kJ/mol or more, since exact exchange favours it. Other singlet molecules are restricted and untested. r²SCAN has no exact exchange, and usually puts barriers too low. Spin–orbit coupling is left out, but for the levels of free O, OH and halogen atoms, which are from separate first-order PBE0 runs in our DFT code.", "CCSD(T)": "On restricted Hartree–Fock orbitals with a frozen core, in def2-TZVPP, plus MP2's change on going to def2-QZVPP. It isn't extrapolated to a complete basis. Transition metals' outer s and p shells, and the d shells of Ga to Br and In to I, are correlated in these valence bases with no counterpoise correction, which overbinds their saddles and complexes (by up to 26 kJ/mol, or 39%, in a few tests in MP2).", "thermal_terms": "Ideal gases at 1 bar, of rigid rotors with unscaled harmonic vibrations, each in one conformer. The entropy of modes under about 100 cm⁻¹ is damped by Grimme's formula. All the methods share these terms.", "rates": "Transition-state theory from the free reactants over each saddle, with Eckart's tunnelling. That is in series with their meeting, as hard spheres 5 Å across, and with the products' parting, by detailed balance with such a meeting (or for a single product, with its falling apart at kT/h). They're forward rates, in the limit of high pressure, with any complex in a steady state. An error of 10 kJ/mol changes one eightfold at 300 °C. The shared entropies' error can be tenfold too, and isn't in the spread."}, "known_errors": ["Against measurements on small molecules, ωB97M-V missed three of our five marks. Its reaction enthalpies are off by 7 kJ/mol on average (8%) in 27 cases with no transition metal, which passed, and by 20 (24%) in 14 with one, which missed. Its 16 rates of abstraction are off threefold on average, which passed. Its 12 other rates are off twentyfold, and their changes between like cases by 106%, which missed. The worst are its only two of transition metals: Ti(NMe2)4 with NH3 is ten million times too slow, for no known reason, and Fe(CO)4 with H2, which changes spin, 20,000 times too fast. Its 20 activation energies are off by 7 kJ/mol (42%), which missed. In that order CCSD(T), which lacks that Ti case, is off by 6%, 16%, elevenfold, eightfold and 21%. Four more cases have no calculated rate. Nearly all the rates are of silanes and germanes, and none is of Mo, W, Ru, Rh or Ir, nor of an exchange between centres, a silylation, an addition to an oxo or a transfer of O.", "In 47 random cases with a rate, most of them small, a separate search from other random starts gave one over ten times higher in 1 (2%), by 300,000 times, and over ten times lower in 2.", "DFT refines only the potential's lowest saddle for a stage, unless that fails. "], "molecules": {"Al(C2H5)3": {"spin": "singlet", "reacting_bonds": ["Al–C 1.96 Å, order 1.03"], "charges_e": ["Al +0.57"], "dipole_D": 0.0, "symmetry_number": 3}, "Si2H6": {"spin": "singlet", "reacting_bonds": ["Si–H 1.49 Å, order 0.95"], "charges_e": ["Si +0.20"], "dipole_D": 0.0, "symmetry_number": 6}, "AlH(C2H5)2": {"spin": "singlet", "reacting_bonds": ["Al–H 1.60 Å, order 0.95"], "charges_e": ["Al +0.54"], "dipole_D": 0.71, "symmetry_number": 1}, "CH3CH2SiH2SiH3": {"spin": "singlet", "reacting_bonds": ["Si–C 1.88 Å, order 1.07"], "charges_e": ["Si +0.23"], "dipole_D": 1.01, "symmetry_number": 1}}, "reaction_enthalpy_at_298_K_kJ_mol": {"ωB97M-V": -2.8, "PW6B95-D3(BJ)": -2.4, "PBE0-D3(BJ)": -3.5, "r²SCAN-D4": -1.3, "CCSD(T)": -1.9, "range": "2.2 kJ/mol, of values near zero", "signs": "too near zero to tell"}, "of_which_zero_point_kJ_mol": 1.2, "reaction_entropy_at_298_K_J_mol_K": 24.8, "ωB97M-V_reaction_free_energy_at_1_bar_kJ_mol": {"100 °C": -12.2, "200 °C": -15.0, "300 °C": -17.7, "400 °C": -20.5}, "paths": [{"whole_spin": "singlet", "tries": 208, "path": "The lowest found. A lower one may exist.", "stages": [{"saddle_between": "the reactants' complex and the products' complex, by descents on the potential, whose saddle is like this one", "imaginary_mode_cm-1": "317i", "enthalpy_over_the_free_reactants_at_298_K_kJ_mol": {"ωB97M-V": 79.2, "PW6B95-D3(BJ)": 65.7, "PBE0-D3(BJ)": 63.4, "r²SCAN-D4": 67.4, "range": "15.8 kJ/mol, 23% of their mean size", "signs": "agree"}, "of_which_zero_point_kJ_mol": 13.3, "entropy_at_298_K_J_mol_K": -191.5, "parting": ["Al–C 2.10 Å, order 0.59", "Si–H 1.68 Å, order 0.45"], "forming": ["Al–H 1.67 Å, order 0.46", "Si–C 2.26 Å, order 0.53"], "other_bonds_between_the_two": ["Al–Si 2.59 Å, order 0.28"], "charge_on_the_first_reactants_atoms_e": 0.06, "structure_Å": "Al 0.00 0.00 0.00; C 1.72 0.75 0.96; H 0.84 0.93 1.63; H 2.39 0.22 1.65; C 2.28 2.12 0.57; H 2.48 2.74 1.46; H 1.57 2.67 -0.07; H 3.22 2.02 0.01; C -0.91 1.54 -0.79; H -1.73 1.16 -1.43; H -0.25 2.11 -1.46; C -1.50 2.46 0.29; H -0.71 2.89 0.94; H -2.06 3.32 -0.13; H -2.19 1.92 0.96; C -0.92 -1.30 1.15; H -1.97 -1.34 0.79; H -0.53 -2.32 1.01; C -0.91 -0.93 2.64; H -1.53 -1.61 3.25; H 0.11 -0.96 3.06; H -1.30 0.09 2.82; Si 2.33 -2.79 0.55; H 1.99 -2.60 1.99; H 3.68 -3.42 0.48; H 1.34 -3.71 -0.06; Si 2.41 -0.76 -0.57; H 2.73 -1.04 -2.01; H 3.70 -0.07 -0.21; H 0.86 -0.79 -1.20"}], "lowest_complexes_found": [{"what": "the products' complex", "enthalpy_over_the_free_reactants_at_298_K_kJ_mol": {"ωB97M-V": -33.3, "PW6B95-D3(BJ)": -38.4, "PBE0-D3(BJ)": -38.3, "r²SCAN-D4": -32.9, "range": "5.5 kJ/mol, 15% of their mean size", "signs": "agree"}, "entropy_at_298_K_J_mol_K": -164.5, "parting": ["Al–C 4.11 Å, order 0.00", "Si–H 3.27 Å, order 0.00"], "forming": ["Al–H 1.60 Å, order 0.93", "Si–C 1.87 Å, order 1.10"], "other_bonds_between_the_two": ["Al–Si 3.05 Å, order 0.14", "Al–H 1.95 Å, order 0.20"], "charge_on_the_first_reactants_atoms_e": 0.01}]}], "rates": {"°C": [100, 200, 300, 400], "log10_rate_constant_cm3_per_molecule_and_s": {"ωB97M-V": [-27.4, -24.9, -23.2, -21.9], "PW6B95-D3(BJ)": [-25.6, -23.4, -21.9, -20.9], "PBE0-D3(BJ)": [-25.2, -23.1, -21.7, -20.7], "r²SCAN-D4": [-25.8, -23.6, -22.1, -21.0], "range": [2.2, 1.8, 1.5, 1.2]}, "ωB97M-V_log10_chance_per_collision": [-18.0, -15.5, -13.8, -12.6], "ωB97M-V_limited_at_300_°C_by": "a saddle", "ωB97M-V_tunnelling_factor_at_the_highest_saddle": [1.1, 1.0, 1.0, 1.0]}, "run_times": ["search over shapes, conformers and spins, with the learned potential OrbMol-v2, 4 runs (8 to 22 atoms): 16 to 98 s each on 4 vCPUs (AMD EPYC, Intel Xeon).", "ωB97X-D3(BJ) relaxations and vibrations, and single points in four functionals, in PySCF, 2 runs (14 to 22 atoms): 175 to 856 s each on 8 vCPUs (AMD EPYC).", "ωB97X-D3(BJ) relaxations and vibrations, and single points in four functionals, in PySCF, 2 runs (8 to 16 atoms): 60 to 481 s each on 4 vCPUs (AMD EPYC, Intel Xeon).", "search for a reaction's path, with the learned potential OrbMol-v2, 2 runs (30 atoms): 1,165 to 1,303 s each on 16 vCPUs (AMD EPYC).", "ωB97X-D3(BJ) saddle search and vibrations, and single points in four functionals, in PySCF (30 atoms): 3,354 s on 8 vCPUs (AMD EPYC).", "ωB97X-D3(BJ) relaxation of a complex, its vibrations, and single points in four functionals, in PySCF (30 atoms): 2,818 s on 8 vCPUs (AMD EPYC).", "CCSD(T) in a triple-zeta basis, and MP2 in that and a quadruple-zeta one, in PySCF (22 atoms): 1,993 s on 32 vCPUs (AMD EPYC).", "CCSD(T) in a triple-zeta basis, and MP2 in that and a quadruple-zeta one, in PySCF (8 atoms): 59 s on 4 vCPUs (AMD EPYC).", "CCSD(T) in a triple-zeta basis, and MP2 in that and a quadruple-zeta one, in PySCF (16 atoms): 647 s on 16 vCPUs (AMD EPYC).", "CCSD(T) in a triple-zeta basis, and MP2 in that and a quadruple-zeta one, in PySCF (14 atoms): 425 s on 8 vCPUs (AMD EPYC)."]}